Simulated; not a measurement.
{"reaction": "Al(CH3)2Cl + CH3CH2OH → Al(CH3CH2O)(CH3)Cl + CH4", "what": "Protolysis in the gas: the CH3CH2O of CH3CH2OH takes the place of CH3 on Al, and that leaves with its H.", "about": "One reaction of two uncharged molecules in the gas. The first is a precursor for atomic layer or chemical vapour deposition, a fragment of one or the product of its earlier exchanges, and the other a co-reactant, etchant, by-product or radical that it may meet. Such reactions run where doses overlap, and are only analogues of those on a surface. The reaction was listed by rule, so the same pair may react faster in another way, and its molecules may never have been made. Each is taken as a monomer, though some, such as BH3 and many of Al's, dimerise. Formulas show which atoms are joined, and no multiple bonds.", "method": {"program": "PySCF 2.15.1, in Gaussian basis sets with density fitting. Elements beyond Kr have scalar-relativistic core potentials, and lighter ones no relativity.", "search": "The learned potential OrbMol-v2 searched each molecule's shapes, conformers and spins. It sought the path from random guesses with the bonds half made, and by drawing the free molecules together, and followed each saddle down on both sides. Isomers of one complex are taken to interconvert freely.", "structures": "The lowest few forms of each molecule and the lowest path's saddles were relaxed in ωB97X-D3(BJ), in def2-TZVP with def2-SVP on C and H. So were that path's intermediates, and the reactants' complex and the deepest one where the potential binds them by over 34 kJ/mol, in one whole spin. That functional also gave the harmonic vibrations (by finite differences), the dipoles, the Mayer bond orders and the Hirshfeld charges, whose free atoms are spherical, spin-restricted Hartree–Fock ones.", "energies": "Single points on those structures in def2-TZVPD, with no counterpoise correction. ωB97M-V is the main method, and each molecule has the spin that is lowest in it. Open shells are unrestricted, and so is a singlet saddle, pair's complex or molecule with a partly filled d shell, where ωB97X-D3(BJ) finds that lower. Those states were tested for stability only in that functional, from which the others start. The d⁰ molecules of Cr, Ru and Os were tested too, unless a doubt says otherwise, but are taken as open shells only where all four functionals prefer that by 8 kJ/mol or more, since exact exchange favours it. Other singlet molecules are restricted and untested. r²SCAN has no exact exchange, and usually puts barriers too low. Spin–orbit coupling is left out, but for the levels of free O, OH and halogen atoms, which are from separate first-order PBE0 runs in our DFT code.", "CCSD(T)": "On restricted Hartree–Fock orbitals with a frozen core, in def2-TZVPP, plus MP2's change on going to def2-QZVPP. It isn't extrapolated to a complete basis. Transition metals' outer s and p shells, and the d shells of Ga to Br and In to I, are correlated in these valence bases with no counterpoise correction, which overbinds their saddles and complexes (by up to 26 kJ/mol, or 39%, in a few tests in MP2).", "thermal_terms": "Ideal gases at 1 bar, of rigid rotors with unscaled harmonic vibrations, each in one conformer. The entropy of modes under about 100 cm⁻¹ is damped by Grimme's formula. All the methods share these terms.", "rates": "Transition-state theory from the free reactants over each saddle, with Eckart's tunnelling. That is in series with their meeting, as hard spheres 5 Å across, and with the products' parting, by detailed balance with such a meeting (or for a single product, with its falling apart at kT/h). They're forward rates, in the limit of high pressure, with any complex in a steady state. An error of 10 kJ/mol changes one eightfold at 300 °C. The shared entropies' error can be tenfold too, and isn't in the spread."}, "known_errors": ["Against measurements on small molecules, ωB97M-V missed three of our five marks. Its reaction enthalpies are off by 7 kJ/mol on average (8%) in 27 cases with no transition metal, which passed, and by 20 (24%) in 14 with one, which missed. Its 16 rates of abstraction are off threefold on average, which passed. Its 12 other rates are off twentyfold, and their changes between like cases by 106%, which missed. The worst are its only two of transition metals: Ti(NMe2)4 with NH3 is ten million times too slow, for no known reason, and Fe(CO)4 with H2, which changes spin, 20,000 times too fast. Its 20 activation energies are off by 7 kJ/mol (42%), which missed. In that order CCSD(T), which lacks that Ti case, is off by 6%, 16%, elevenfold, eightfold and 21%. Four more cases have no calculated rate. Nearly all the rates are of silanes and germanes, and none is of Mo, W, Ru, Rh or Ir, nor of an exchange between centres, a silylation, an addition to an oxo or a transfer of O.", "In 47 random cases with a rate, most of them small, a separate search from other random starts gave one over ten times higher in 1 (2%), by 300,000 times, and over ten times lower in 2.", "DFT refines only the potential's lowest saddle for a stage, unless that fails. "], "molecules": {"Al(CH3)2Cl": {"spin": "singlet", "reacting_bonds": ["Al–C 1.94 Å, order 1.10"], "charges_e": ["Al +0.58"], "dipole_D": 2.18, "symmetry_number": 2}, "CH3CH2OH": {"spin": "singlet", "reacting_bonds": ["H–O 0.96 Å, order 0.98"], "dipole_D": 1.66, "symmetry_number": 1}, "Al(CH3CH2O)(CH3)Cl": {"spin": "singlet", "reacting_bonds": ["Al–O 1.68 Å, order 1.21"], "charges_e": ["Al +0.60"], "dipole_D": 1.03, "symmetry_number": 1}, "CH4": {"spin": "singlet", "reacting_bonds": ["H–C 1.10 Å, order 1.00"], "dipole_D": 0.0, "symmetry_number": 12}}, "reaction_enthalpy_at_298_K_kJ_mol": {"ωB97M-V": -140.1, "PW6B95-D3(BJ)": -142.4, "PBE0-D3(BJ)": -134.5, "r²SCAN-D4": -144.5, "CCSD(T)": -143.1, "range": "10.0 kJ/mol, 7% of their mean size", "signs": "agree"}, "of_which_zero_point_kJ_mol": 1.2, "reaction_entropy_at_298_K_J_mol_K": -30.0, "ωB97M-V_reaction_free_energy_at_1_bar_kJ_mol": {"100 °C": -128.5, "200 °C": -124.8, "300 °C": -120.9, "400 °C": -116.8}, "paths": [{"whole_spin": "singlet", "tries": 176, "path": "The lowest found. A lower one may exist.", "stages": [{"saddle_between": "the reactants' complex and the products' complex, by descents on the potential, whose saddle is like this one", "imaginary_mode_cm-1": "1353i", "enthalpy_over_the_free_reactants_at_298_K_kJ_mol": {"ωB97M-V": -25.4, "PW6B95-D3(BJ)": -25.1, "PBE0-D3(BJ)": -33.8, "r²SCAN-D4": -43.9, "CCSD(T)": -23.2, "range": "20.7 kJ/mol, 68% of their mean size", "signs": "agree"}, "of_which_zero_point_kJ_mol": -3.0, "entropy_at_298_K_J_mol_K": -177.8, "parting": ["Al–C 2.11 Å, order 0.68", "H–O 1.21 Å, order 0.43"], "forming": ["Al–O 1.84 Å, order 0.69", "H–C 1.46 Å, order 0.40"], "other_bonds_between_the_two": ["Al–H 1.79 Å, order 0.15"], "charge_on_the_first_reactants_atoms_e": -0.04, "structure_Å": "Al 0.00 0.00 0.00; C 1.55 -0.46 -1.06; H 1.70 -1.56 -1.08; H 1.46 -0.11 -2.10; H 2.47 -0.02 -0.63; C -0.55 2.03 -0.14; H -1.43 2.59 0.21; H 0.20 2.22 0.66; H -0.18 2.51 -1.06; Cl -0.07 -0.60 2.04; C -2.61 -2.39 -0.20; H -1.73 -2.69 0.40; H -2.47 -2.73 -1.23; H -3.49 -2.90 0.22; C -2.80 -0.89 -0.15; H -3.69 -0.59 -0.72; H -2.92 -0.55 0.89; O -1.67 -0.23 -0.74; H -1.45 0.94 -0.49"}], "lowest_complexes_found": [{"what": "the reactants' complex", "enthalpy_over_the_free_reactants_at_298_K_kJ_mol": {"ωB97M-V": -100.2, "PW6B95-D3(BJ)": -97.1, "PBE0-D3(BJ)": -97.2, "r²SCAN-D4": -100.8, "range": "3.7 kJ/mol, 4% of their mean size", "signs": "agree"}, "entropy_at_298_K_J_mol_K": -165.9, "parting": ["Al–C 1.96 Å, order 1.06", "H–O 0.97 Å, order 0.93"], "forming": ["Al–O 1.97 Å, order 0.47", "H–C 2.92 Å, order 0.00"], "charge_on_the_first_reactants_atoms_e": -0.3}]}], "rates": {"°C": [100, 200, 300, 400], "log10_rate_constant_cm3_per_molecule_and_s": {"ωB97M-V": [-12.2, -12.8, -13.1, -13.4], "PW6B95-D3(BJ)": [-12.2, -12.8, -13.2, -13.4], "PBE0-D3(BJ)": [-11.0, -11.9, -12.4, -12.7], "r²SCAN-D4": [-9.8, -10.8, -11.5, -11.9], "CCSD(T)": [-12.5, -13.0, -13.3, -13.5], "range": [2.7, 2.2, 1.8, 1.6]}, "ωB97M-V_log10_chance_per_collision": [-2.8, -3.4, -3.8, -4.1], "ωB97M-V_limited_at_300_°C_by": "a saddle", "ωB97M-V_tunnelling_factor_at_the_highest_saddle": [1.0, 1.0, 1.0, 1.0]}, "doubts": ["Some of these results are doubtful; see the notes after them."], "notes_on_the_results": {"doubts": ["Its highest saddle lies below the free reactants in electronic energy, where transition-state theory overstates the rate. No barrier was sought on the way into the complex before it."]}, "run_times": ["search over shapes, conformers and spins, with the learned potential OrbMol-v2, 4 runs (5 to 14 atoms): 9 to 38 s each on 4 vCPUs (AMD EPYC, Intel Xeon).", "ωB97X-D3(BJ) relaxations and vibrations, and single points in four functionals, in PySCF, 3 runs (5 to 10 atoms): 15 to 141 s each on 4 vCPUs (AMD EPYC, Intel Xeon).", "ωB97X-D3(BJ) relaxations and vibrations, and single points in four functionals, in PySCF (14 atoms): 340 s on 8 vCPUs (AMD EPYC).", "search for a reaction's path, with the learned potential OrbMol-v2, 2 runs (19 atoms): 272 to 627 s each on 16 vCPUs (AMD EPYC, Intel Xeon).", "ωB97X-D3(BJ) saddle search and vibrations, and single points in four functionals, in PySCF (19 atoms): 1,373 s on 8 vCPUs (Intel Xeon).", "ωB97X-D3(BJ) relaxation of a complex, its vibrations, and single points in four functionals, in PySCF (19 atoms): 735 s on 8 vCPUs (AMD EPYC).", "CCSD(T) in a triple-zeta basis, and MP2 in that and a quadruple-zeta one, in PySCF, 2 runs (14 to 19 atoms): 1,268 to 5,891 s each on 16 vCPUs (AMD EPYC).", "CCSD(T) in a triple-zeta basis, and MP2 in that and a quadruple-zeta one, in PySCF (10 atoms): 167 s on 8 vCPUs (AMD EPYC).", "CCSD(T) in a triple-zeta basis, and MP2 in that and a quadruple-zeta one, in PySCF, 2 runs (5 to 9 atoms): 7 to 73 s each on 4 vCPUs (AMD EPYC, Intel Xeon)."]}